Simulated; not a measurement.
{"interface": "coincidence interface of C54 TiSi2(001) with Ti-terminated TiN(111)", "series": ["Clean interfaces of C54 TiSi2(001) with liners and caps", "Clean interfaces of conductors with Ti-terminated TiN(111)"], "method": "Plane-wave PAW r²SCAN in our DFT code, at 0 K, with a smooth cutoff centred on 510 eV. The cell is a superlattice of 259 atoms and 138 Å², with no vacuum. The wire, TiSi2, has its own lattice, and its partner is strained to fit. The atoms and the period were relaxed with 2×2 k-points in the plane and 0.25 eV of Gaussian smearing. The works are from single points with 4×4 k-points and 0.2 eV, extrapolated to no smearing, each with a search for lower electronic states, magnetic ones included. The superlattice's k-points are staggered along z on purpose, for which our DFT code can warn of an asymmetric mesh. A parted cell has 13 Å of vacuum and a dipole correction, and was shaken and relaxed, with the atoms at the superlattice's second interface held. No reconstruction of a bare face was searched for. r²SCAN+rVV10, PBEsol and RPBE are single points on those structures, scaled to their own volumes of TiSi2.", "search": "The learned potentials PET-MAD-XS and PET-MAD proposed forms of a slab, in three independent searches. They made 88 relaxations and 176 short anneals, over translations of one crystal and over the number of TiSi2 formula units at the interface. DFT's low forms then had 4 anneals of 20 ps on another learned potential. The orientation and the partner's termination were chosen, and not searched. The interface was kept sharp, so mixing and reaction weren't tried. The wire's termination was chosen too, and it kept its formula, though a real interface may be richer in one of its elements. r²SCAN relaxed 8 of the forms. The lowest (on the finer mesh, where several were close), or a more symmetric one within 0.03 eV of it, was closed into the superlattice, whose second interface is as cut. That was relaxed again when shaken. Nothing there was over 0.05 eV lower.", "known_errors": "On the same structures of nine interfaces with small repeats and no magnetic metal, two of them with compound wires, VASP's r²SCAN (with rVV10 for one), on other k-points, gave works of separation within 0.05 J/m², and within 1.4%, of our DFT code's. In 12 interfaces with elemental wires that were drawn at random, and in five on SiO2, further anneals of twice the length, from another seed, found no form over 0.05 eV lower. No conductor's thickness was tested. A real liner is often amorphous, off its formula, oxidised or mixed with the wire, and a small cell has no widely spaced misfit dislocations.", "lab_check": "This sort missed its lab check, of works of adhesion. Differences between pairs were off by 1.35 J/m², or 143% of their measured size. Ours was the weakest of the one to three interfaces that we calculated for a pair. Those are at 0 K, and their bare faces can be far more reactive than real ones, while most measurements were made hot.", "doubts": ["The partner is strained by up to 3.6%, which a thick film wouldn't be.", "Some of these results are doubtful; see the notes after them."], "works": {"about": "The work of adhesion parts the two materials, and leaves a perfect face of TiSi2. It's also the work of separation. The last work parts the wire itself, and leaves its 21 nearest atoms in the cell on the partner, in the nearest minimum.", "work_of_adhesion_J_m2": {"r²SCAN": 3.96, "r²SCAN+rVV10": 4.44, "PBEsol": 4.16, "RPBE": 3.44}, "work_of_parting_within_the_wire_J_m2": {"r²SCAN": 2.94, "r²SCAN+rVV10": 3.4, "PBEsol": 3.34, "RPBE": 2.55}, "weaker_cut_by_the_works_of_separation_and_of_parting": {"within the wire": ["r²SCAN", "r²SCAN+rVV10", "PBEsol", "RPBE"]}}, "r²SCAN": {"surface_cells_of_wire_and_partner": [7, 19], "angle_between_their_shortest_lattice_vectors_deg": 4.2, "wire_strain_percent": 0, "partner_principal_strains_percent": [-3.1, -3.6], "wire_thickness_A": 13.0, "partner_thickness_A": 9.7, "wire_atoms_in_a_full_layer": 21, "wire_atoms_added_at_the_interface": 0, "wires_outer_layers": [{"atoms": 21, "spacing_from_the_partners_first_layer_A": 2.31}], "pairs_across_the_interface": {"Si-N": {"shortest_A": 3.43}, "Si-Ti": {"shortest_A": 2.47, "within_3.25_A": {"pairs_per_nm2": 26.2, "mean_A": 2.76}}, "Ti-N": {"shortest_A": 3.65}, "Ti-Ti": {"shortest_A": 2.58, "within_3.84_A": {"pairs_per_nm2": 21.8, "mean_A": 3.21}}}, "layers": {"the wire's first layer": {"Si": {"atoms": 14, "hirshfeld_moment_muB": 0.01, "range_of_heights_A": 0.43}, "Ti": {"atoms": 7, "hirshfeld_moment_muB": 0.14, "range_of_heights_A": 0.08}}, "the partner's first layer": {"Ti": {"atoms": 19, "hirshfeld_moment_muB": 0.05, "range_of_heights_A": 0.26}}, "the wire's middle": {"Si": {"atoms": 28, "hirshfeld_moment_muB": 0.0}, "Ti": {"atoms": 14, "hirshfeld_moment_muB": 0.0}}, "the partner's middle": {"N": {"atoms": 19, "hirshfeld_moment_muB": 0.0}, "Ti": {"atoms": 38, "hirshfeld_moment_muB": 0.0}}}, "work_functions_of_the_bare_faces_eV": {"wire": 3.73, "partner, as strained": 4.58}, "sum_of_the_sizes_of_the_atoms_moments_muB": {"joined": 4.9, "parted between the materials": 21.3, "parted within the wire": 7.3}, "with_more_or_fewer_of_the_wires_atoms": {"about": "These are on the relaxations' mesh, with atoms taken from or given to bulk TiSi2. The search's slabs have only about 8 Å of the wire, with a free face, and could slide and rebuild.", "lowest_slab_found_by_atoms_added_eV": {"-3": 1.16, "0": 0.0, "+3": 2.03}}}, "structure": {"about": "The superlattice's repeat, relaxed in r²SCAN, in Å. The interface is at z = 11.37, with the wire below it, and x is the wire's [110].", "cell": [[11.873, 4.132, 0.0], [2.315, 12.397, 0.0], [-0.488, -0.307, 22.745]], "atoms": ["Ti 5.419 2.257 1.524", "Ti 12.557 14.651 1.532", "Si 10.111 13.259 1.580", "Si 7.860 3.655 1.592", "Si 5.345 13.265 1.595", "Si 12.608 11.914 1.597", "Ti 10.181 10.515 1.600", "Si 5.363 4.999 1.604", "Ti 7.802 6.380 1.618", "Si 3.067 11.895 1.625", "Si 3.080 3.667 1.627", "Si 3.030 9.105 1.637", "Si 7.845 11.867 1.648", "Si 12.496 9.122 1.679", "Ti 3.048 6.384 1.681", "Si 10.125 5.026 1.689", "Ti 5.390 10.538 1.701", "Si 5.482 7.765 1.703", "Si 7.803 9.113 1.713", "Ti 0.708 2.225 1.718", "Si 10.172 7.772 1.724", "Si 7.722 13.274 3.726", "Si 10.213 11.932 3.736", "Si 5.485 3.629 3.739", "Si 12.481 13.279 3.740", "Ti 10.139 14.651 3.750", "Ti 3.060 2.252 3.754", "Ti 12.547 10.542 3.770", "Si 10.239 3.632 3.773", "Ti 3.029 10.518 3.785", "Si 3.022 4.989 3.786", "Si 7.766 4.970 3.787", "Si 10.145 9.150 3.787", "Si 3.079 7.774 3.791", "Si 5.442 11.940 3.794", "Si 0.717 3.651 3.795", "Ti 5.432 6.354 3.797", "Ti 7.798 10.525 3.798", "Si 5.395 9.122 3.803", "Si 7.837 7.750 3.811", "Si 0.647 0.831 3.822", "Ti 10.183 6.373 3.835", "Ti 8.970 12.597 5.855", "Si 4.318 1.609 5.869", "Si 11.316 11.220 5.880", "Si 1.885 5.715 5.888", "Ti 1.848 8.483 5.893", "Ti 11.355 8.445 5.893", "Si 6.564 11.187 5.896", "Si 1.838 2.897 5.897", "Si 4.201 7.063 5.899", "Si 9.009 9.820 5.903", "Si 11.387 13.999 5.904", "Si 4.258 9.848 5.905", "Ti 4.251 4.319 5.906", "Si 6.599 2.940 5.918", "Ti 6.606 8.427 5.920", "Ti 4.220 12.585 5.936", "Ti 9.014 4.318 5.941", "Si 6.672 5.691 5.950", "Si 13.668 15.341 5.952", "Si 8.940 7.038 5.954", "Si 11.431 5.696 5.964", "Si 8.982 11.197 7.967", "Ti 6.573 12.612 7.973", "Si 11.350 9.857 7.978", "Si 1.799 7.072 7.987", "Ti 1.890 4.299 7.990", "Si 9.029 13.944 8.001", "Ti 4.232 8.453 8.010", "Si 6.658 9.848 8.012", "Si 11.308 7.103 8.043", "Si 4.250 5.732 8.053", "Si 4.200 11.170 8.064", "Si 4.213 2.942 8.066", "Ti 11.352 12.590 8.072", "Si 1.917 9.838 8.087", "Ti 8.973 8.454 8.091", "Si 6.545 7.056 8.093", "Si 1.936 1.571 8.096", "Si 11.293 15.315 8.099", "Si 9.042 5.711 8.110", "Ti 6.596 4.319 8.159", "Ti 11.418 4.316 8.167", "Si 7.834 11.948 9.939", "Si 12.480 9.061 9.954", "Ti 2.892 6.318 10.095", "Ti 5.568 2.275 10.097", "Ti 10.172 10.512 10.111", "Ti 5.513 10.571 10.116", "Ti 0.580 2.260 10.132", "Ti 12.596 14.773 10.179", "Ti 7.750 6.264 10.180", "Si 5.476 7.928 10.200", "Si 3.027 8.953 10.206", "Si 5.590 13.326 10.302", "Si 2.936 3.517 10.319", "Si 7.867 3.572 10.326", "Si 10.123 7.873 10.334", "Si 10.144 13.144 10.335", "Si 3.308 11.822 10.343", "Si 7.832 9.106 10.348", "Si 12.482 12.008 10.350", "Si 5.132 5.154 10.357", "Si 10.176 5.063 10.365", "Ti 12.172 9.111 12.408", "Ti 8.092 11.941 12.411", "Ti 3.564 9.858 12.481", "Ti 4.850 7.083 12.486", "Ti 9.696 14.378 12.496", "Ti 10.588 6.671 12.505", "Ti 1.981 7.426 12.508", "Ti 6.432 9.499 12.511", "Ti 3.294 4.788 12.513", "Ti 4.450 2.148 12.522", "Ti 5.137 12.139 12.523", "Ti 8.993 4.331 12.530", "Ti 6.197 4.513 12.542", "Ti 10.947 11.744 12.548", "Ti -0.088 0.024 12.553", "Ti 1.651 2.387 12.562", "Ti 9.340 9.306 12.567", "Ti 7.734 6.965 12.666", "Ti 12.555 14.095 12.673", "N 1.730 4.066 13.660", "N 6.567 11.205 13.667", "N 12.349 10.776 13.673", "N 8.175 13.601 13.677", "N 4.938 8.805 13.683", "N 9.442 10.996 13.697", "N 4.626 3.821 13.698", "N 10.727 8.373 13.710", "N 3.341 6.442 13.716", "N 2.107 9.051 13.717", "N 2.987 1.412 13.725", "N 6.223 6.203 13.726", "N 0.120 1.665 13.735", "N 3.655 11.460 13.736", "N 11.041 13.393 13.741", "N 9.110 6.000 13.758", "N 7.831 8.627 13.759", "N 7.512 3.596 13.759", "N 12.671 15.782 13.767", "Ti 1.840 5.700 14.906", "Ti 6.675 12.869 14.908", "Ti 10.846 10.060 14.909", "Ti 9.559 12.665 14.914", "Ti 5.979 2.872 14.915", "Ti 5.067 10.483 14.923", "Ti 12.104 7.459 14.926", "Ti 7.939 10.276 14.930", "Ti 3.453 8.106 14.933", "Ti 4.733 5.488 14.935", "Ti 3.107 3.095 14.938", "Ti 1.492 0.706 14.948", "Ti 12.457 12.443 14.948", "Ti 7.603 5.271 14.962", "Ti 6.329 7.885 14.964", "Ti 10.481 5.061 14.965", "Ti 2.200 10.705 14.967", "Ti 11.176 15.056 14.970", "Ti 9.225 7.680 14.974", "N 4.484 2.144 16.197", "N 10.941 11.717 16.200", "N 8.052 11.938 16.203", "N 9.671 14.324 16.205", "N 3.214 4.768 16.206", "N 6.096 4.545 16.207", "N 12.220 9.117 16.208", "N 5.186 12.150 16.213", "N 1.961 7.373 16.213", "N 9.332 9.331 16.218", "N 1.606 2.380 16.222", "N 4.830 7.157 16.223", "N 6.444 9.545 16.228", "N 12.568 14.118 16.229", "N 3.577 9.762 16.230", "N 8.993 4.339 16.231", "N 10.612 6.724 16.233", "N 7.723 6.945 16.235", "N -0.008 -0.011 16.239", "Ti 9.439 10.983 17.462", "Ti 7.488 3.606 17.465", "Ti 4.591 3.825 17.468", "Ti 8.183 13.602 17.470", "Ti 12.335 10.778 17.472", "Ti 11.061 13.391 17.474", "Ti 2.984 1.427 17.488", "Ti 6.207 6.220 17.488", "Ti 3.684 11.435 17.497", "Ti 2.058 9.042 17.501", "Ti 3.339 6.425 17.502", "Ti 10.725 8.387 17.506", "Ti 6.561 11.204 17.510", "Ti 1.724 4.047 17.513", "Ti 12.685 15.790 17.520", "Ti 9.105 5.998 17.522", "Ti 7.818 8.602 17.527", "Ti 0.116 1.661 17.527", "Ti 4.951 8.830 17.530", "N 5.993 2.881 18.668", "N 11.152 15.067 18.676", "N 10.833 10.036 18.676", "N 9.554 12.662 18.678", "N 7.623 5.269 18.695", "N 3.136 3.070 18.700", "N 6.671 12.865 18.701", "N 12.441 12.460 18.709", "N 1.489 0.721 18.710", "N 4.684 5.479 18.718", "N 3.450 8.088 18.720", "N 7.937 10.290 18.726", "N 2.166 10.709 18.737", "N 9.222 7.666 18.739", "N 1.853 5.725 18.753", "N 10.489 5.062 18.759", "N 6.315 7.886 18.763", "N 12.097 7.457 18.769", "N 5.061 10.464 18.775", "Ti 6.109 4.567 19.762", "Ti 10.930 11.698 19.770", "Ti 9.324 9.356 19.869", "Ti 5.141 12.143 19.874", "Ti 4.564 2.109 19.883", "Ti 7.717 6.919 19.888", "Ti 12.467 14.150 19.894", "Ti 9.672 14.332 19.906", "Ti 1.655 2.391 19.912", "Ti 0.026 -0.016 19.913", "Ti 3.497 9.743 19.923", "Ti 12.232 9.164 19.925", "Ti 4.810 7.104 19.927", "Ti 8.077 11.992 19.931", "Ti 8.968 4.285 19.940", "Ti 1.941 7.447 19.950", "Ti 3.227 4.673 19.955", "Ti 10.572 6.721 20.025", "Ti 6.492 9.552 20.028", "Si 8.488 13.602 22.071", "Si 1.659 9.376 22.079", "Si 6.182 6.657 22.086", "Si 10.833 9.557 22.088", "Si 3.486 2.709 22.093", "Si 8.522 5.519 22.101", "Si 8.543 10.790 22.101", "Si 10.798 15.091 22.109", "Si 3.856 11.013 22.117", "Si 1.203 1.204 22.134", "Si 3.765 5.577 22.229", "Si 1.316 6.602 22.236", "Ti 10.915 12.400 22.256", "Ti 6.071 3.892 22.257", "Ti 6.212 12.269 22.303", "Ti 1.279 3.960 22.319", "Ti 8.494 8.150 22.325", "Ti 10.782 3.991 22.339", "Ti 3.899 8.213 22.340", "Si 6.184 9.599 22.482", "Si 10.831 6.714 22.496"]}, "notes_on_the_results": {"doubts": ["The superlattice has an electronic state 0.27 eV below the one in which it was relaxed. The works take that state, with no new relaxation.", "For the superlattice our DFT code warned of changed_order (in RPBE) and lost_moment (in PBEsol).", "For the parted cell our DFT code warned of lost_moment (in PBEsol) and unconfirmed_state (in PBEsol and RPBE).", "For the cell that is parted in the wire our DFT code warned of lost_moment (in PBEsol)."]}, "run_times": ["search for the interface's forms with the learned potentials PET-MAD-XS and PET-MAD, 3 runs (217 atoms): 1,028 to 2,307 s each on 16 vCPUs (AMD EPYC, Intel Xeon).", "r²SCAN relaxation of a bulk crystal, in our DFT code, 2 runs (8 to 24 atoms): 11 to 127 s each on 8 vCPUs (AMD EPYC).", "r²SCAN relaxation, in our DFT code, 12 runs (214 to 259 atoms): 13 to 61 s each on one H200.", "r²SCAN relaxation, in our DFT code, 3 runs (217 atoms): 18 to 22 s each on one H100.", "anneals by molecular dynamics, and relaxations with a learned potential, and not DFT (217 atoms): 498 s on one shared H100.", "r²SCAN single point, in our DFT code, 8 runs (217 to 259 atoms): 19 to 548 s each on one H200.", "search for the second interface's translation with the learned potential PET-MAD (259 atoms): 210 s on 8 vCPUs (Intel Xeon).", "r²SCAN+rVV10 relaxation of a bulk crystal, in our DFT code (24 atoms): 160 s on 8 vCPUs (AMD EPYC).", "r²SCAN+rVV10 single point, in our DFT code, 3 runs (259 atoms): 119 to 394 s each on one H200.", "PBEsol relaxation of a bulk crystal, in our DFT code (24 atoms): 114 s on 8 vCPUs (AMD EPYC).", "PBEsol single point, in our DFT code, 3 runs (259 atoms): 91 to 303 s each on one H200.", "RPBE relaxation of a bulk crystal, in our DFT code (24 atoms): 131 s on 8 vCPUs (AMD EPYC).", "RPBE single point, in our DFT code, 3 runs (259 atoms): 87 to 263 s each on one H200."]}